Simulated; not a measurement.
{"material": "C2/m SrBi₂O₄(100) on P6/mmm Li₃N(10-10)", "family": "junctions of semiconductors and insulators", "design": {"substrate": "Li3N", "film": "SrBi2O4", "fit": 1}, "method": "One abrupt interface between two stoichiometric slabs in vacuum, at 0 K, with the film strained to the substrate. Indices are on the axes of each space group's standard setting. Each crystal was relaxed beforehand in r²SCAN+rVV10 in VASP. The learned potential PET-MAD ranked its faces and endings, and with D3 chose the arrangement, and but for magnetic metals and some other magnets set the film's thinning and inner displacements and each slab's far face, which DFT holds as they are. r²SCAN+rVV10 in our DFT code (PAW, 480 eV, dipole correction) relaxed up to 6 Å on each side of the interface, and the same atoms of each slab alone, for up to three pairs of endings. The values are those of the pair with the highest work of separation less the cost of its two cuts, which is the potential's less what the bare slabs gain in DFT. Band edges are those of the unstrained bulk crystals in HSE06, plus any spin–orbit shift from r²SCAN in VASP, lined up by the atoms' potentials in each slab's middle, and followed to the interface along any field there.", "check_against_measurements": {"summary": "The valence offsets were compared with published measurements on 103 pairs, whatever face was measured, and the conduction offsets on 40, many of them derived from measured gaps. They were 0.91 and 0.93 eV off (root mean square). Half of the valence offsets were within 0.38 eV, but 19 missed by over 1 eV, and the worst by 3.9 eV. Sorted afterwards, those with a face that is said to be made neutral by a partly filled plane, or with a warning of a field, did no better than predicting no change, and those with a gap of over 6 eV were about 1.2 eV off. The work and the dipole are unchecked. About a fifth of the library was added after this comparison: most of its magnets, ordered alloys and semimetals, every crystal of over 24 atoms, and those with Pr, Nd or a noble gas.", "properties": {"valence offset": {"bar": "missed, with a mean error in a change of 0.92 eV, against a bar of 0.35 and 1.76 for predicting no change", "least_change_taken_as_resolved": "0.95 eV"}, "conduction offset": {"bar": "missed, with a mean error in a change of 0.70 eV, against a bar of 0.35 and 1.42 for predicting no change", "least_change_taken_as_resolved": "0.95 eV"}}}, "known_limit": "Our DFT code often warns that a k-mesh, which is shifted off Γ, lacks the crystal's symmetry. For 107 bulk crystals with that warning, the HSE06 gaps were within 0.1 eV of VASP's. Its effect on the slabs is untested.", "warnings": ["Nothing tests how far the two crystals would react in time, or whether this interface could be grown. Other faces, endings or oxygen contents can give very different values."], "substrate": {"formula": "Li3N", "space_group": "P6/mmm", "lattice_lengths_A": [3.611, 3.611, 3.853], "face": "(10-10)", "cells_in_the_ending": 1, "outer_planes_before_relaxing": "Li, LiN at 1.0 Å, Li at 2.1 Å", "on_the_relaxed_bare_face": "each element's outermost atom lies at a depth of 0.0 Å for Li and 1.0 Å for N", "hse06_gap_eV": 2.01, "r2scan_rvv10_gap_without_spin_orbit_coupling_eV": 1.44, "spin_orbit_coupling_included": false, "bare_ionisation_energy_eV": 3.34, "bare_electron_affinity_eV": 1.33}, "film": {"formula": "SrBi2O4", "space_group": "C2/m", "lattice_lengths_A": [19.207, 4.337, 6.036], "face": "(100)", "cells_in_the_ending": 1, "outer_planes_before_relaxing": "BiO₂, Bi at 0.4 Å, O at 1.9 Å, O at 2.5 Å", "on_the_relaxed_bare_face": "each element's outermost atom lies at a depth of 0.0 Å for Bi, 0.3 Å for O and 3.0 Å for Sr", "note": "The lattice lengths are the unstrained crystal's, and the bare levels the strained film's.", "hse06_gap_eV": 3.53, "r2scan_rvv10_gap_without_spin_orbit_coupling_eV": 2.99, "spin_orbit_coupling_included": true, "bare_ionisation_energy_eV": 5.41, "bare_electron_affinity_eV": 1.87}, "fit": "3 cells of SrBi₂O₄(100) on 6 of Li₃N(10-10), with [011] along [0001], in 83.5 Å² and 276 atoms; the film is strained by +4.1% and +2.1% in the plane and −2.1% along its normal", "values": {"valence_offset_eV": -2.12, "conduction_offset_eV": -0.6, "work_of_separation_J_per_m2": 0.45, "shortest_distance_across_A": 2.02, "interface_dipole_eV": -0.06, "alignment": "staggered (type II), with the lower conduction edge in SrBi₂O₄ and the higher valence edge in Li₃N"}, "standard_errors": {}, "definitions": {"valence_offset_eV": "The film's valence edge less the substrate's.", "conduction_offset_eV": "The film's conduction edge less the substrate's.", "work_of_separation_J_per_m2": "The energy to part the interface into two relaxed slabs, with the film still strained.", "shortest_distance_across_A": "The shortest distance between an atom of the substrate and one of the film.", "interface_dipole_eV": "How far joining raises the film's levels against the substrate's, from where a common vacuum level puts them."}, "search": ["the learned potential PET-MAD, with D3's dispersion, relaxed 32 placings, and has a work of separation of 0.65 J/m² for this one", "Li₃N ends, before relaxing and in one cell of its face, in Li, LiN at 1.0 Å, Li at 2.1 Å", "SrBi₂O₄ ends, before relaxing and in one cell of its face, in BiO₂, Bi at 0.4 Å, O at 1.9 Å, O at 2.5 Å"], "other_endings": [], "bonding": "shortest distance across 2.02 Å (O–Li, the film's atom first); contacts within 1.17 times their covalent radii and 0.7 Å of both atoms' shortest: O–Li 6.0 per nm² at 2.02–2.18 Å, Bi–Li 4.8 per nm² at 2.99–3.22 Å", "structure": {"cell_A": [[0.0, 7.706, 0.0], [-10.832, 0.0, 0.0], [0.0, 0.0, 56.0]], "symbols": "Li Li N Li Li Li N Li Li Li N Li Li Li N Li Li Li N Li Li Li N Li Li Li N Li Li Li N Li Li Li N Li Li Li N Li Li Li N Li Li Li N Li Li Li N Li Li Li N Li Li Li N Li Li Li N Li Li Li N Li Li Li N Li Li Li N Li Li Li N Li Li Li N Li Li Li N Li Li Li N Li Li Li N Li Li Li N Li Li Li N Li Li Li N Li Li Li N Li Li Li N Li Li Li N Li Li Li N Li Li Li N Li Li Li N Li Li Li N Li Li Li N Li Li Li N Li Li Li N Li Li Li N Li Li Li N Li Li Li N Li Li Li N Li Li Li N Li Li Li N Li Li Li N Li Li Li N Li Li Li N Li Li Li N Li Li Li N Li Bi O O Bi O O Sr Sr O O Bi O O Bi Bi O O Bi O O Sr Sr O O Bi O O Bi Bi O O Bi O O Sr Sr O O Bi O O Bi Bi O O Bi O O Sr Sr O O Bi O O Bi Bi O O Bi O O Sr Sr O O Bi O O Bi Bi O O Bi O O Sr Sr O O Bi O O Bi", "substrate_atoms": 192, "positions_from_the_learned_potential_A": [[-7.22, 1.92, 7.07], [-5.41, 7.71, 8.07], [-5.42, 1.92, 8.12], [-3.61, 1.92, 9.16], [-5.42, 1.93, 10.18], [-7.22, 0.0, 11.22], [-7.22, 1.93, 11.22], [-5.42, 1.93, 12.25], [-7.22, 1.93, 13.29], [-5.42, 0.0, 14.33], [-5.42, 1.93, 14.33], [-3.61, 1.93, 15.38], [-5.42, 1.93, 16.42], [-7.22, 0.0, 17.46], [-7.22, 1.93, 17.46], [-5.42, 1.93, 18.5], [-7.22, 1.93, 19.54], [-5.42, 0.0, 20.59], [-5.42, 1.93, 20.59], [-3.61, 1.93, 21.63], [-5.42, 1.93, 22.67], [-7.22, 0.0, 23.71], [-7.22, 1.93, 23.71], [-5.42, 1.93, 24.76], [-7.22, 1.93, 25.8], [-5.41, 7.7, 26.82], [-5.41, 1.92, 26.81], [-3.61, 1.9, 27.86], [-5.42, 1.91, 28.93], [-7.22, 7.65, 29.97], [-7.22, 1.87, 29.87], [-5.34, 1.93, 31.08], [-7.22, 5.78, 7.07], [-5.41, 3.85, 8.07], [-5.42, 5.78, 8.12], [-3.61, 5.78, 9.16], [-5.42, 5.78, 10.18], [-7.22, 3.85, 11.22], [-7.22, 5.78, 11.22], [-5.42, 5.78, 12.25], [-7.22, 5.78, 13.29], [-5.42, 3.85, 14.33], [-5.42, 5.78, 14.33], [-3.61, 5.78, 15.38], [-5.42, 5.78, 16.42], [-7.22, 3.85, 17.46], [-7.22, 5.78, 17.46], [-5.42, 5.78, 18.5], [-7.22, 5.78, 19.54], [-5.42, 3.85, 20.59], [-5.42, 5.78, 20.59], [-3.61, 5.78, 21.63], [-5.42, 5.78, 22.67], [-7.22, 3.85, 23.71], [-7.22, 5.78, 23.71], [-5.42, 5.78, 24.76], [-7.22, 5.78, 25.8], [-5.41, 3.85, 26.85], [-5.41, 5.79, 26.81], [-3.61, 5.8, 27.87], [-5.42, 5.82, 28.93], [-7.2, 3.79, 29.82], [-7.23, 5.71, 29.86], [-5.52, 5.55, 31.07], [-3.61, 1.92, 7.07], [-1.8, 7.71, 8.07], [-1.81, 1.92, 8.12], [-0.0, 1.92, 9.16], [-1.81, 1.93, 10.18], [-3.61, 0.0, 11.22], [-3.61, 1.93, 11.22], [-1.81, 1.93, 12.25], [-3.61, 1.93, 13.29], [-1.81, 0.0, 14.33], [-1.81, 1.93, 14.33], [-0.0, 1.93, 15.38], [-1.81, 1.93, 16.42], [-3.61, 0.0, 17.46], [-3.61, 1.93, 17.46], [-1.81, 1.93, 18.5], [-3.61, 1.93, 19.54], [-1.81, 0.0, 20.59], [-1.81, 1.93, 20.59], [-0.0, 1.93, 21.63], [-1.81, 1.93, 22.67], [-3.61, 0.0, 23.71], [-3.61, 1.93, 23.71], [-1.81, 1.93, 24.76], [-3.61, 1.93, 25.8], [-1.8, 7.69, 26.84], [-1.8, 1.91, 26.81], [-0.02, 1.92, 27.86], [-1.79, 1.87, 28.96], [-3.69, 0.0, 29.93], [-3.64, 1.94, 29.87], [-2.08, 2.0, 31.1], [-3.61, 5.78, 7.07], [-1.8, 3.85, 8.07], [-1.81, 5.78, 8.12], [-0.0, 5.78, 9.16], [-1.81, 5.78, 10.18], [-3.61, 3.85, 11.22], [-3.61, 5.78, 11.22], [-1.81, 5.78, 12.25], [-3.61, 5.78, 13.29], [-1.81, 3.85, 14.33], [-1.81, 5.78, 14.33], [-0.0, 5.78, 15.38], [-1.81, 5.78, 16.42], [-3.61, 3.85, 17.46], [-3.61, 5.78, 17.46], [-1.81, 5.78, 18.5], [-3.61, 5.78, 19.54], [-1.81, 3.85, 20.59], [-1.81, 5.78, 20.59], [-0.0, 5.78, 21.63], [-1.81, 5.78, 22.67], [-3.61, 3.85, 23.71], [-3.61, 5.78, 23.71], [-1.81, 5.78, 24.76], [-3.61, 5.78, 25.8], [-1.81, 3.84, 26.85], [-1.81, 5.77, 26.82], [-0.02, 5.77, 27.88], [-1.81, 5.73, 28.98], [-3.6, 3.88, 29.87], [-3.63, 5.8, 29.91], [-1.79, 6.12, 31.12], [-10.83, 1.92, 7.07], [-9.02, 7.71, 8.07], [-9.03, 1.92, 8.12], [-7.22, 1.92, 9.16], [-9.03, 1.93, 10.18], [-10.83, 0.0, 11.22], [-0.0, 1.93, 11.22], [-9.03, 1.93, 12.25], [-10.83, 1.93, 13.29], [-9.03, 0.0, 14.33], [-9.03, 1.93, 14.33], [-7.22, 1.93, 15.38], [-9.03, 1.93, 16.42], [-10.83, 0.0, 17.46], [-10.83, 1.93, 17.46], [-9.03, 1.93, 18.5], [-10.83, 1.93, 19.54], [-9.03, 0.0, 20.59], [-9.03, 1.93, 20.59], [-7.22, 1.93, 21.63], [-9.03, 1.93, 22.67], [-10.83, 0.0, 23.71], [-10.83, 1.93, 23.71], [-9.03, 1.93, 24.76], [-10.83, 1.93, 25.8], [-9.04, 7.7, 26.81], [-9.03, 1.92, 26.8], [-7.2, 1.85, 27.85], [-9.03, 1.88, 28.84], [-10.78, 7.68, 29.99], [-10.8, 1.91, 29.89], [-8.97, 1.94, 30.89], [-10.83, 5.78, 7.07], [-9.02, 3.85, 8.07], [-9.03, 5.78, 8.12], [-7.22, 5.78, 9.16], [-9.03, 5.78, 10.18], [-10.83, 3.85, 11.22], [-0.0, 5.78, 11.22], [-9.03, 5.78, 12.25], [-10.83, 5.78, 13.29], [-9.03, 3.85, 14.33], [-9.03, 5.78, 14.33], [-7.22, 5.78, 15.38], [-9.03, 5.78, 16.42], [-10.83, 3.85, 17.46], [-10.83, 5.78, 17.46], [-9.03, 5.78, 18.5], [-10.83, 5.78, 19.54], [-9.03, 3.85, 20.59], [-9.03, 5.78, 20.59], [-7.22, 5.78, 21.63], [-9.03, 5.78, 22.67], [-10.83, 3.85, 23.71], [-10.83, 5.78, 23.71], [-9.03, 5.78, 24.76], [-10.83, 5.78, 25.8], [-9.02, 3.85, 26.84], [-9.03, 5.78, 26.8], [-7.22, 5.77, 27.86], [-9.04, 5.81, 28.92], [-0.06, 3.83, 29.98], [-10.82, 5.76, 29.92], [-8.96, 5.45, 31.0], [-10.15, 2.62, 48.93], [-7.99, 1.82, 48.66], [-8.92, 4.34, 48.6], [-6.75, 3.58, 48.6], [-10.56, 2.03, 47.04], [-10.33, 6.2, 46.59], [-8.12, 1.64, 45.9], [-0.84, 0.44, 45.52], [-9.46, 3.6, 44.85], [-9.24, 0.06, 44.34], [-9.46, 3.58, 42.83], [-7.29, 2.84, 42.76], [-1.01, 0.22, 42.71], [-2.45, 2.02, 42.45], [-7.9, 1.96, 39.6], [-9.35, 3.76, 39.33], [-6.68, 3.71, 39.29], [-0.89, 0.4, 39.21], [-1.11, 3.91, 37.7], [-0.93, 0.33, 37.2], [-9.53, 3.5, 36.59], [-9.48, 7.42, 36.23], [-7.23, 3.05, 35.27], [-10.73, 1.92, 35.08], [-10.81, 5.49, 33.42], [-8.62, 4.94, 32.97], [-9.59, 7.29, 33.51], [-0.1, 1.34, 33.13], [-2.93, 5.19, 48.93], [-0.77, 4.39, 48.66], [-1.7, 6.91, 48.6], [-10.36, 6.15, 48.6], [-3.34, 4.6, 47.04], [-3.11, 1.06, 46.59], [-0.9, 4.21, 45.9], [-4.45, 3.01, 45.52], [-2.23, 6.17, 44.85], [-2.02, 2.63, 44.34], [-2.24, 6.15, 42.83], [-0.07, 5.41, 42.76], [-4.62, 2.79, 42.71], [-6.06, 4.59, 42.45], [-0.68, 4.53, 39.6], [-2.13, 6.33, 39.33], [-10.29, 6.27, 39.29], [-4.5, 2.96, 39.21], [-4.72, 6.48, 37.7], [-4.53, 2.92, 37.19], [-2.31, 6.06, 36.58], [-2.23, 2.31, 36.19], [-0.02, 5.47, 35.44], [-3.43, 4.43, 35.0], [-3.59, 0.36, 33.31], [-1.44, 7.25, 32.96], [-2.31, 2.1, 33.09], [-3.72, 3.98, 33.04], [-6.54, 0.05, 48.93], [-4.38, 6.96, 48.66], [-5.31, 1.77, 48.6], [-3.14, 1.01, 48.6], [-6.95, 7.17, 47.04], [-6.72, 3.63, 46.59], [-4.51, 6.78, 45.9], [-8.06, 5.57, 45.52], [-5.85, 1.03, 44.85], [-5.63, 5.2, 44.34], [-5.85, 1.01, 42.83], [-3.68, 0.27, 42.76], [-8.23, 5.36, 42.71], [-9.67, 7.15, 42.45], [-4.29, 7.1, 39.6], [-5.74, 1.19, 39.33], [-3.07, 1.14, 39.29], [-8.11, 5.53, 39.21], [-8.34, 1.35, 37.7], [-8.14, 5.47, 37.2], [-5.91, 0.96, 36.56], [-5.85, 4.9, 36.19], [-3.57, 0.38, 35.32], [-7.0, 7.01, 35.08], [-7.2, 3.13, 33.25], [-5.06, 2.26, 33.04], [-5.89, 4.88, 33.03], [-7.39, 6.74, 33.11]], "relaxed_positions_A": [[-7.22, 1.92, 7.07], [-5.41, 7.71, 8.07], [-5.42, 1.92, 8.12], [-3.61, 1.92, 9.16], [-5.42, 1.93, 10.18], [-7.22, 0.0, 11.22], [-7.22, 1.93, 11.22], [-5.42, 1.93, 12.25], [-7.22, 1.93, 13.29], [-5.42, 0.0, 14.33], [-5.42, 1.93, 14.33], [-3.61, 1.93, 15.38], [-5.42, 1.93, 16.42], [-7.22, 0.0, 17.46], [-7.22, 1.93, 17.46], [-5.42, 1.93, 18.5], [-7.22, 1.93, 19.54], [-5.42, 0.0, 20.59], [-5.42, 1.93, 20.59], [-3.61, 1.93, 21.63], [-5.42, 1.93, 22.67], [-7.22, 0.0, 23.71], [-7.22, 1.93, 23.71], [-5.42, 1.93, 24.76], [-7.22, 1.93, 25.8], [-5.41, 7.71, 26.83], [-5.42, 1.93, 26.84], [-3.61, 1.93, 27.87], [-5.42, 1.92, 28.94], [-7.22, 7.67, 29.99], [-7.22, 1.9, 29.94], [-5.35, 1.93, 31.09], [-7.22, 5.78, 7.07], [-5.41, 3.85, 8.07], [-5.42, 5.78, 8.12], [-3.61, 5.78, 9.16], [-5.42, 5.78, 10.18], [-7.22, 3.85, 11.22], [-7.22, 5.78, 11.22], [-5.42, 5.78, 12.25], [-7.22, 5.78, 13.29], [-5.42, 3.85, 14.33], [-5.42, 5.78, 14.33], [-3.61, 5.78, 15.38], [-5.42, 5.78, 16.42], [-7.22, 3.85, 17.46], [-7.22, 5.78, 17.46], [-5.42, 5.78, 18.5], [-7.22, 5.78, 19.54], [-5.42, 3.85, 20.59], [-5.42, 5.78, 20.59], [-3.61, 5.78, 21.63], [-5.42, 5.78, 22.67], [-7.22, 3.85, 23.71], [-7.22, 5.78, 23.71], [-5.42, 5.78, 24.76], [-7.22, 5.78, 25.8], [-5.41, 3.86, 26.85], [-5.41, 5.79, 26.84], [-3.6, 5.81, 27.88], [-5.42, 5.84, 28.95], [-7.19, 3.82, 29.86], [-7.22, 5.74, 29.93], [-5.5, 5.56, 31.08], [-3.61, 1.92, 7.07], [-1.8, 7.71, 8.07], [-1.81, 1.92, 8.12], [-0.0, 1.92, 9.16], [-1.81, 1.93, 10.18], [-3.61, 0.0, 11.22], [-3.61, 1.93, 11.22], [-1.81, 1.93, 12.25], [-3.61, 1.93, 13.29], [-1.81, 0.0, 14.33], [-1.81, 1.93, 14.33], [0.0, 1.93, 15.38], [-1.81, 1.93, 16.42], [-3.61, 0.0, 17.46], [-3.61, 1.93, 17.46], [-1.81, 1.93, 18.5], [-3.61, 1.93, 19.54], [-1.81, 0.0, 20.59], [-1.81, 1.93, 20.59], [0.0, 1.93, 21.63], [-1.81, 1.93, 22.67], [-3.61, 0.0, 23.71], [-3.61, 1.93, 23.71], [-1.81, 1.93, 24.76], [-3.61, 1.93, 25.8], [-1.8, 7.69, 26.86], [-1.8, 1.91, 26.85], [-0.03, 1.95, 27.87], [-1.8, 1.84, 28.97], [-3.7, 0.01, 29.96], [-3.64, 1.94, 29.93], [-2.05, 2.03, 31.1], [-3.61, 5.78, 7.07], [-1.8, 3.85, 8.07], [-1.81, 5.78, 8.12], [-0.0, 5.78, 9.16], [-1.81, 5.78, 10.18], [-3.61, 3.85, 11.22], [-3.61, 5.78, 11.22], [-1.81, 5.78, 12.25], [-3.61, 5.78, 13.29], [-1.81, 3.85, 14.33], [-1.81, 5.78, 14.33], [0.0, 5.78, 15.38], [-1.81, 5.78, 16.42], [-3.61, 3.85, 17.46], [-3.61, 5.78, 17.46], [-1.81, 5.78, 18.5], [-3.61, 5.78, 19.54], [-1.81, 3.85, 20.59], [-1.81, 5.78, 20.59], [0.0, 5.78, 21.63], [-1.81, 5.78, 22.67], [-3.61, 3.85, 23.71], [-3.61, 5.78, 23.71], [-1.81, 5.78, 24.76], [-3.61, 5.78, 25.8], [-1.82, 3.84, 26.85], [-1.81, 5.77, 26.86], [-0.02, 5.76, 27.89], [-1.81, 5.73, 29.01], [-3.6, 3.88, 29.88], [-3.63, 5.8, 29.99], [-1.8, 6.14, 31.12], [-10.83, 1.92, 7.07], [-9.02, 7.71, 8.07], [-9.03, 1.92, 8.12], [-7.22, 1.92, 9.16], [-9.03, 1.93, 10.18], [-10.83, 0.0, 11.22], [-0.0, 1.93, 11.22], [-9.03, 1.93, 12.25], [-10.83, 1.93, 13.29], [-9.03, 0.0, 14.33], [-9.03, 1.93, 14.33], [-7.22, 1.93, 15.38], [-9.03, 1.93, 16.42], [-10.83, 0.0, 17.46], [-10.83, 1.93, 17.46], [-9.03, 1.93, 18.5], [-10.83, 1.93, 19.54], [-9.03, 0.0, 20.59], [-9.03, 1.93, 20.59], [-7.22, 1.93, 21.63], [-9.03, 1.93, 22.67], [-10.83, 0.0, 23.71], [-10.83, 1.93, 23.71], [-9.03, 1.93, 24.76], [-10.83, 1.93, 25.8], [-9.04, 7.71, 26.82], [-9.03, 1.93, 26.84], [-7.21, 1.87, 27.86], [-9.04, 1.92, 28.86], [-10.77, 7.69, 30.04], [-10.83, 1.92, 30.0], [-8.96, 1.96, 30.91], [-10.83, 5.78, 7.07], [-9.02, 3.85, 8.07], [-9.03, 5.78, 8.12], [-7.22, 5.78, 9.16], [-9.03, 5.78, 10.18], [-10.83, 3.85, 11.22], [-0.0, 5.78, 11.22], [-9.03, 5.78, 12.25], [-10.83, 5.78, 13.29], [-9.03, 3.85, 14.33], [-9.03, 5.78, 14.33], [-7.22, 5.78, 15.38], [-9.03, 5.78, 16.42], [-10.83, 3.85, 17.46], [-10.83, 5.78, 17.46], [-9.03, 5.78, 18.5], [-10.83, 5.78, 19.54], [-9.03, 3.85, 20.59], [-9.03, 5.78, 20.59], [-7.22, 5.78, 21.63], [-9.03, 5.78, 22.67], [-10.83, 3.85, 23.71], [-10.83, 5.78, 23.71], [-9.03, 5.78, 24.76], [-10.83, 5.78, 25.8], [-9.02, 3.86, 26.85], [-9.03, 5.79, 26.84], [-7.22, 5.77, 27.87], [-9.03, 5.85, 28.94], [-0.08, 3.85, 30.03], [-10.83, 5.77, 30.0], [-8.97, 5.44, 31.01], [-10.13, 2.62, 48.89], [-7.97, 1.82, 48.62], [-8.91, 4.34, 48.56], [-6.73, 3.58, 48.56], [-10.55, 2.03, 47.0], [-10.31, 6.2, 46.55], [-8.11, 1.64, 45.86], [-0.82, 0.44, 45.47], [-9.44, 3.6, 44.8], [-9.22, 0.06, 44.3], [-9.45, 3.58, 42.79], [-7.27, 2.84, 42.71], [-0.99, 0.22, 42.67], [-2.44, 2.02, 42.4], [-7.89, 1.96, 39.55], [-9.33, 3.76, 39.29], [-6.66, 3.71, 39.24], [-0.87, 0.4, 39.17], [-1.1, 3.92, 37.66], [-0.91, 0.35, 37.17], [-9.5, 3.51, 36.51], [-9.46, 7.43, 36.14], [-7.2, 3.03, 35.28], [-10.69, 1.92, 35.04], [-10.81, 5.47, 33.38], [-8.62, 4.91, 32.97], [-9.58, 7.26, 33.47], [-0.09, 1.33, 33.08], [-2.91, 5.19, 48.89], [-0.75, 4.39, 48.62], [-1.68, 6.91, 48.56], [-10.34, 6.15, 48.56], [-3.32, 4.6, 47.0], [-3.09, 1.06, 46.55], [-0.89, 4.21, 45.86], [-4.44, 3.01, 45.47], [-2.22, 6.17, 44.8], [-2.0, 2.63, 44.3], [-2.23, 6.15, 42.79], [-0.05, 5.41, 42.71], [-4.6, 2.79, 42.67], [-6.05, 4.59, 42.4], [-0.67, 4.53, 39.55], [-2.11, 6.33, 39.29], [-10.27, 6.27, 39.24], [-4.48, 2.96, 39.17], [-4.71, 6.48, 37.66], [-4.5, 2.94, 37.16], [-2.28, 6.07, 36.5], [-2.2, 2.32, 36.08], [0.0, 5.48, 35.41], [-3.41, 4.45, 34.95], [-3.59, 0.36, 33.27], [-1.45, 7.24, 32.97], [-2.3, 2.1, 33.12], [-3.72, 3.97, 32.99], [-6.52, 0.05, 48.89], [-4.36, 6.96, 48.62], [-5.3, 1.77, 48.56], [-3.12, 1.01, 48.56], [-6.93, 7.17, 47.0], [-6.7, 3.63, 46.55], [-4.5, 6.78, 45.86], [-8.05, 5.57, 45.47], [-5.83, 1.03, 44.8], [-5.61, 5.2, 44.3], [-5.84, 1.01, 42.79], [-3.66, 0.27, 42.71], [-8.21, 5.36, 42.67], [-9.66, 7.15, 42.4], [-4.28, 7.1, 39.55], [-5.72, 1.19, 39.29], [-3.05, 1.14, 39.24], [-8.09, 5.53, 39.17], [-8.32, 1.35, 37.66], [-8.11, 5.49, 37.17], [-5.89, 0.99, 36.46], [-5.82, 4.93, 36.08], [-3.57, 0.37, 35.3], [-6.99, 7.01, 35.03], [-7.19, 3.1, 33.25], [-5.07, 2.24, 33.07], [-5.89, 4.85, 33.06], [-7.4, 6.71, 33.05]], "largest_force_eV_per_A": 0.069}, "run_times": ["structure search with the learned potential PET-MAD and D3 (276 atoms): 804 s on 16 vCPUs (AMD EPYC).", "r²SCAN+rVV10 potentials and edges of a bulk crystal in our DFT code, 2 runs (4 to 14 atoms): 4 to 9 s each on 16 vCPUs (AMD EPYC).", "HSE06 band edges of a bulk crystal in our DFT code, 2 runs (4 to 14 atoms): 6 to 13 s each on 16 vCPUs (AMD EPYC).", "r²SCAN+rVV10 relaxation of a slab in our DFT code, 3 runs (84 to 276 atoms): 63 to 882 s each on 16 vCPUs (AMD EPYC, Intel Xeon).", "r²SCAN+rVV10 single point of a slab in our DFT code, 3 runs (84 to 276 atoms): 45 to 279 s each on 16 vCPUs (AMD EPYC)."]}